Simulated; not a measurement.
{"formula": "La5RhSi2", "space_group": "Pnma", "property": "Bader charges", "method": {"name": "r²SCAN, with Bader's analysis of the density", "program": "our DFT code", "known_error": "In our tests on over 100 crystals, our DFT code's and VASP's mean charges of an element differed by 0.01 e in the median, and by about 0.3 e at most, in perchlorates, where our DFT code's match a calculation with all the electrons."}, "notes": ["Sites are numbered by element in the order of the structure's list, and are given only where an element's atoms differ by 0.05 e or more.", "A Bader charge is not an oxidation state: in a salt it's usually smaller, and in an alloy it also counts how the atoms share the space.", "Our own script averages the atoms' charges, and gives any maximum of the density on a bond between two like atoms of a non-metal or metalloid to those atoms.", "Electrons between the atoms, as in an electride, count as an atom's unless the density has a maximum there."], "caution": "The crystal's structure or ground state is in some doubt; see the notes after the results.", "values": {"mean_charges_e": {"La": 1.17, "Rh": -1.97, "Si": -1.93}, "charges_of_unlike_sites_e": {"La1": 1.12, "La2": 1.36, "La3": 1.26, "La4": 1.04}, "mean_basin_volumes_Å3": {"La": 25.8, "Rh": 31.6, "Si": 35.2}}, "structure": {"cell": {"a": 12.662, "b": 8.954, "c": 8.142}, "sites": [["La", "4c", 0.0006, 0.25, 0.0371], ["La", "4c", 0.2162, 0.25, 0.3247], ["La", "4c", 0.2917, 0.25, 0.8417], ["La", "8d", 0.0721, 0.0279, 0.6794], ["Rh", "4c", 0.4825, 0.25, 0.0693], ["Si", "8d", 0.1717, 0.5045, 0.0525]], "relaxed_in": "r²SCAN", "starting_structure": "a guess, made by putting other elements into another crystal's structure, and relaxing or resizing it with learned potentials"}, "ground_state": {"method": "r²SCAN", "program": "our DFT code", "energy_above_hull_meV_per_atom": 0, "magnetic_order": "none"}, "notes_on_the_results": {"notes": ["The remaining notes are on the crystal's structure and ground state.", "The crystal's relaxation moved far from the starting structure."]}, "run_times": {"this_property": ["Our DFT code, r²SCAN single point with Bader charges (32 atoms, 96 k-points): 49 s on 16 vCPUs (Intel Xeon)."]}}